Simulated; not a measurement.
{"subject": "Diffusion of the Ta vacancy along the (11-21) twin boundary of TaN (WC type)", "series": ["Vacancies, alone or with a guest, diffusing along the (11-21) twin boundary of TaN (WC type), in which the moving element changes", "Diffusion of the Ta vacancy along grain boundaries of TaN (WC type), in which the boundary changes"], "method": "Plane-wave PAW r²SCAN, at a cutoff of 510 eV, with no spin–orbit coupling, zero-point energy, tunnelling or entropy. The periodic cell has 176 sites and one defect, 8.2 Å from its images. Its size is fixed, as are the atoms at its second boundary, 14.7 Å away. The perfect crystal's cell has 128 sites, and meshes that are about as dense. A learned potential proposed the defect's forms and the hops between them, some of several atoms at once, within about 4.5 Å of the boundary. An optimiser of ours then relaxed on r²SCAN's forces the forms that might be lowest, and the forms and saddles of the lowest routes, aiming at 0.03 eV/Å, on 6 k-points and with a Gaussian smearing of 0.25 eV. Those runs had no spin. Hops in which atoms pass from site to site in a ring round the cell were left out. Each relaxed hop was traced from end to end, in steps that move no atom by more than about 1 Å, so a short one may have no points but its ends and its top. No frequencies were calculated. Each energy is a single point on 31 k-points, with a search for lower electronic states, extrapolated from a smearing of 0.15 eV. There the program solves a few k-points and interpolates to the rest, and the search's trials take a coarser mesh. The other methods are such single points on r²SCAN's deciding structures, on 31 k-points, scaled to their own volume of TaN: PBEsol (480 eV, lengths × 0.9954) and RPBE (480 eV, lengths × 1.0098). Lengths, charges and moments are r²SCAN's. A route is a chain of hops that carries the defect on without end, at least partly along the named direction, and its migration barrier is its highest point over that defect's lowest form. Of the host's atoms only Ta was sent from site to site, so forms and routes with antisites weren't sought, though any that turned up count. They could raise or lower the barrier. The clean boundary has the crystal's composition, and a strongly bound defect may mean that a real one doesn't. Each migration barrier counts from the lowest state in its own cell, so where the boundary binds the mover it can have a higher one than the crystal and still carry more.", "known_errors": "In random cases without a gap, a second search, twice as hard and on another potential, changed the easiest direction's value by 0.03 eV on average (2% of the mean value), and by over 0.1 eV in 4 of 32, and the other direction's by 0.02 eV on average (1% of the mean value), and by over 0.1 eV in 3 of 32. In tests, mostly of metals' grain boundaries, a new search in a cell of about twice the area changed the easiest direction's value by 0.15 eV on average (8% of the mean value), and by over 0.1 eV in 7 of 12, and the other direction's by 0.13 eV on average (6% of the mean value), and by over 0.1 eV in 3 of 11. One ordered boundary or interface at 0 K isn't a real one, which is more disordered and has many routes.", "lab_check": "Too few measurements could be compared to pass or fail our migration barriers in conducting compounds. The mean error of r²SCAN was 1.56 eV for 3 loosely measured activation energies of guests in films of TiN (205% of their size, with all of ours too high). Such measurements disagree widely, and a film may have open gaps between its grains.", "clean_boundary": {"method": "r²SCAN", "crystal": "WC type", "disorientation_deg": 78.97, "energy_J_m2": 2.446, "excess_volume_A": 0.28, "roomiest_hole_radius_A": 1.85, "roomiest_hole_radius_in_the_bulk_A": 1.84, "repeat_in_coincidence_cells": 1, "found_by": "A search of 649 trials on interatomic potentials, ranked by the learned PET-MAD, varied the grains' slide, the boundary's number of atoms and its repeat, at the crystal's composition. r²SCAN relaxed the lowest candidates, and this is the lowest of those that ended soundly, or the simplest that ties with it."}, "in_the_perfect_crystal": [{"defect": "the Ta vacancy", "searched": {"PET-MAD": {"starts": 5, "forms": 2, "paths": 8}, "r²SCAN": {"forms": 2, "paths": 1}}, "forms": [{"form": "A", "emptiest_Ta_site_before_it_was_emptied": {"neighbours_A": {"N": [2.23, 2.23, 2.23, 2.23, 2.23, 2.23]}, "next_atom_beyond_those_A": 2.88, "Voronoi_volume_A3": 10.8}, "nearest_atom_to_that_site_now_A": 2.33, "over_the_lowest_form_eV": {"r²SCAN": 0.0}}, {"form": "B", "emptiest_Ta_site_before_it_was_emptied": {"neighbours_A": {"N": [2.23, 2.23, 2.23, 2.23, 2.23, 2.23]}, "next_atom_beyond_those_A": 2.88, "Voronoi_volume_A3": 10.8}, "nearest_atom_to_that_site_now_A": 1.45, "host_atoms_well_off_their_sites": 1, "over_the_lowest_form_eV": {"r²SCAN": 2.03}}], "main_hops": [{"hop": 1, "between_forms": ["A", "B"], "atoms_that_move_A": [["Ta", 1.32]], "Ta_at_the_top": {"neighbours_A": {"N": [1.99, 1.99, 1.99]}, "next_atom_beyond_those_A": 3.11, "Voronoi_volume_A3": 14.5, "Bader_charge_e": 1.78}, "top_over_its_two_ends_eV": {"r²SCAN": [2.05, 0.03]}, "top_over_the_lowest_form_eV": {"r²SCAN": 2.05}}], "lowest_route_in_any_direction": {"hops_in_a_repeat": 2, "repeat_A": 2.88, "highest_hop": 1, "migration_barrier_eV": {"r²SCAN": 2.05, "PBEsol": 1.88, "RPBE": 1.71}}}], "at_the_boundary": [{"defect": "the Ta vacancy", "searched": {"PET-MAD": {"starts": 15, "forms": 7, "paths": 76}, "r²SCAN": {"forms": 6, "paths": 2, "further_tops_looked_at": 3}}, "forms": [{"form": "A", "emptiest_Ta_site_before_it_was_emptied": {"height_A": 2.08, "neighbours_A": {"N": [2.17, 2.23, 2.23, 2.24, 2.25, 2.4]}, "next_atom_beyond_those_A": 2.86, "Voronoi_volume_A3": 11.1}, "nearest_atom_to_that_site_now_A": 2.3, "over_the_lowest_form_eV": {"r²SCAN": 0.0}}, {"form": "B", "emptiest_Ta_site_before_it_was_emptied": {"height_A": 0.83, "neighbours_A": {"N": [2.11, 2.2, 2.21, 2.23, 2.39]}, "next_atom_beyond_those_A": 2.73, "Voronoi_volume_A3": 11.6}, "nearest_atom_to_that_site_now_A": 2.25, "over_the_lowest_form_eV": {"r²SCAN": 0.26}}, {"form": "C", "emptiest_Ta_site_before_it_was_emptied": {"height_A": 3.41, "neighbours_A": {"N": [2.14, 2.22, 2.23, 2.23, 2.23, 2.24]}, "next_atom_beyond_those_A": 2.88, "Voronoi_volume_A3": 10.6}, "nearest_atom_to_that_site_now_A": 2.26, "over_the_lowest_form_eV": {"r²SCAN": 0.91}}, {"form": "D", "emptiest_Ta_site_before_it_was_emptied": {"height_A": 4.72, "neighbours_A": {"N": [2.22, 2.22, 2.23, 2.23, 2.23, 2.23]}, "next_atom_beyond_those_A": 2.88, "Voronoi_volume_A3": 10.8}, "nearest_atom_to_that_site_now_A": 2.32, "over_the_lowest_form_eV": {"r²SCAN": 0.98}}, {"form": "E", "emptiest_Ta_site_before_it_was_emptied": {"height_A": 3.41, "neighbours_A": {"N": [2.14, 2.22, 2.23, 2.23, 2.23, 2.24]}, "next_atom_beyond_those_A": 2.88, "Voronoi_volume_A3": 10.6}, "nearest_atom_to_that_site_now_A": 1.58, "host_atoms_well_off_their_sites": 2, "over_the_lowest_form_eV": {"r²SCAN": 1.36}}, {"form": "F", "emptiest_Ta_site_before_it_was_emptied": {"height_A": 3.41, "neighbours_A": {"N": [2.14, 2.22, 2.23, 2.23, 2.23, 2.24]}, "next_atom_beyond_those_A": 2.88, "Voronoi_volume_A3": 10.6}, "nearest_atom_to_that_site_now_A": 1.48, "host_atoms_well_off_their_sites": 1, "over_the_lowest_form_eV": {"r²SCAN": 3.15}}], "main_hops": [{"hop": 1, "between_forms": ["B", "B"], "atoms_that_move_A": [["Ta", 2.54]], "Ta_at_the_top": {"height_A": 0.01, "neighbours_A": {"N": [2.13, 2.14, 2.2]}, "next_atom_beyond_those_A": 2.56, "Voronoi_volume_A3": 13.4, "Bader_charge_e": 1.89, "moment_muB": -0.01}, "top_over_its_two_ends_eV": {"r²SCAN": [1.76, 1.76]}, "top_over_the_lowest_form_eV": {"r²SCAN": 2.02}}, {"hop": 2, "between_forms": ["B", "B"], "atoms_that_move_A": [["Ta", 3.6]], "Ta_at_the_top": {"height_A": 0.46, "neighbours_A": {"N": [1.93, 1.97, 2.16]}, "next_atom_beyond_those_A": 2.72, "Voronoi_volume_A3": 14.1, "Bader_charge_e": 1.49}, "top_over_its_two_ends_eV": {"r²SCAN": [2.13, 2.13]}, "top_over_the_lowest_form_eV": {"r²SCAN": 2.39}}], "lowest_route_along_[1-100]": {"hops_in_a_repeat": 2, "repeat_A": {"[1-100]": 2.54, "[11-2-6]": 3.24}, "highest_hop": 2, "migration_barrier_eV": {"r²SCAN": 2.39, "PBEsol": 2.47, "RPBE": 2.1}}, "lowest_route_along_[11-2-6]": {"hops_in_a_repeat": 2, "repeat_A": {"[1-100]": 2.54, "[11-2-6]": 3.24}, "highest_hop": 2, "migration_barrier_eV": {"r²SCAN": 2.39, "PBEsol": 2.47, "RPBE": 2.1}}}], "result": {"in the perfect crystal": {"migration_barrier_eV": {"r²SCAN": 2.05, "PBEsol": 1.88, "RPBE": 1.71}}, "along [1-100]": {"migration_barrier_eV": {"r²SCAN": 2.39, "PBEsol": 2.47, "RPBE": 2.1}}, "along [11-2-6]": {"migration_barrier_eV": {"r²SCAN": 2.39, "PBEsol": 2.47, "RPBE": 2.1}}, "segregation_energy_eV_negative_if_bound": {"r²SCAN": -1.05, "PBEsol": -1.03, "RPBE": -0.94}, "easiest_top_over_the_lowest_state_in_the_perfect_crystal_eV": {"r²SCAN": 1.34, "PBEsol": 1.45, "RPBE": 1.16}, "easiest_direction_less_the_perfect_crystal_eV": {"r²SCAN": 0.34, "PBEsol": 0.6, "RPBE": 0.39}, "agreement": "The methods agree on the sign. In r²SCAN, PBEsol and RPBE the migration barrier is higher along the boundary. They span 0.26 eV, or 43% of the largest.", "with_the_segregation_energy_counted": {"about": "That difference plus the segregation energy is the change in the activation energy of the flux that this defect carries, while it's dilute and in equilibrium with the perfect crystal. A strongly bound one soon fills its sites, and then gains less. Another defect may carry more.", "easiest_direction_less_the_perfect_crystal_eV": {"r²SCAN": -0.71, "PBEsol": -0.43, "RPBE": -0.55}, "agreement": "The methods agree on the sign. In r²SCAN, PBEsol and RPBE that flux has a lower activation energy along the boundary. They span 0.28 eV, or 39% of the largest."}, "log10_rates": {"about": "The common logarithm of (kT/h) exp(−E/kT), per second, with that migration barrier as E. The prefactor is assumed, and entropies and correlation are left out, so it may be off by a few powers of ten. It's for a defect that is already there.", "at_100_C": {"easiest direction": {"r²SCAN": -19.4, "PBEsol": -20.5, "RPBE": -15.5, "spread": 5.0}, "perfect crystal": {"r²SCAN": -14.8, "PBEsol": -12.5, "RPBE": -10.2, "spread": 4.6}}, "at_400_C": {"easiest direction": {"r²SCAN": -4.7, "PBEsol": -5.3, "RPBE": -2.6, "spread": 2.7}, "perfect crystal": {"r²SCAN": -2.2, "PBEsol": -0.9, "RPBE": 0.3, "spread": 2.5}}}}, "structures": {"of": "the Ta vacancy, at the boundary, relaxed in r²SCAN", "cell_A": [[5.0862, 6.4738, 0.0], [-5.0862, 6.4738, 0.0], [0.0, 0.0, 29.3503]], "boundary_at_z_A": 14.68, "symbols": "N N N N N N N N N N N N Ta Ta Ta Ta Ta Ta Ta Ta N N N N N N N N N N N N N N N N N N N N N N N N N N N N N N N N N N N N N N N N N N N N N N N N N N N N N N N N N N N N N N N N N N N N N N N N N N N N Ta Ta Ta Ta Ta Ta Ta Ta Ta Ta Ta Ta Ta Ta Ta Ta Ta Ta Ta Ta Ta Ta Ta Ta Ta Ta Ta Ta Ta Ta Ta Ta Ta Ta Ta Ta Ta Ta Ta Ta Ta Ta Ta Ta Ta Ta Ta Ta Ta Ta Ta Ta Ta Ta Ta Ta Ta Ta Ta Ta Ta Ta Ta Ta Ta Ta Ta Ta Ta Ta Ta Ta Ta Ta Ta Ta Ta Ta Ta", "lowest_form_A": [[0.0, 4.42, 0.0], [-0.19, 1.8, 1.52], [0.19, 1.8, 27.83], [-2.54, 7.65, 0.0], [-2.73, 5.04, 1.52], [-2.36, 5.04, 27.83], [2.54, 7.65, 0.0], [2.36, 5.04, 1.52], [2.73, 5.04, 27.83], [-0.0, 10.89, 0.0], [-0.19, 8.28, 1.52], [0.19, 8.28, 27.83], [1.46, 3.14, 0.83], [-1.46, 3.14, 28.52], [-1.08, 6.38, 0.83], [-4.0, 6.38, 28.52], [4.0, 6.38, 0.83], [1.08, 6.38, 28.52], [1.46, 9.62, 0.83], [-1.46, 9.62, 28.52], [-0.19, 5.75, 2.75], [-0.18, 3.18, 4.07], [-0.18, 0.6, 5.38], [-0.18, 4.5, 6.69], [-0.18, 1.92, 7.99], [-0.18, 5.82, 9.32], [-0.14, 3.26, 10.52], [-0.15, 0.63, 11.88], [-0.16, 4.7, 13.23], [0.11, 2.05, 14.87], [0.2, 4.71, 16.18], [0.18, 0.76, 17.43], [0.18, 3.32, 18.73], [0.18, 5.89, 20.04], [0.18, 1.98, 21.35], [0.18, 4.54, 22.66], [0.18, 0.63, 23.97], [0.18, 3.2, 25.28], [0.19, 5.76, 26.6], [-2.73, 8.99, 2.75], [-2.72, 6.41, 4.07], [-2.72, 3.84, 5.38], [-2.72, 7.74, 6.69], [-2.72, 5.17, 8.0], [-2.72, 9.06, 9.31], [-2.73, 6.49, 10.62], [-2.84, 3.98, 11.9], [-2.78, 7.91, 13.13], [-2.55, 5.3, 14.67], [-2.38, 7.95, 16.19], [-2.35, 3.98, 17.39], [-2.36, 6.56, 18.73], [-2.36, 9.13, 20.04], [-2.37, 5.21, 21.35], [-2.37, 7.78, 22.66], [-2.37, 3.87, 23.97], [-2.36, 6.44, 25.28], [-2.36, 9.0, 26.6], [2.36, 8.99, 2.75], [2.36, 6.41, 4.07], [2.37, 3.84, 5.38], [2.36, 7.74, 6.69], [2.36, 5.17, 8.0], [2.37, 9.06, 9.32], [2.36, 6.53, 10.62], [2.33, 3.93, 11.94], [2.22, 7.9, 13.21], [2.57, 5.4, 14.64], [2.74, 7.95, 16.18], [2.73, 4.0, 17.4], [2.73, 6.56, 18.73], [2.72, 9.12, 20.04], [2.72, 5.21, 21.35], [2.72, 7.78, 22.66], [2.72, 3.87, 23.97], [2.72, 6.44, 25.28], [2.73, 9.0, 26.6], [-0.19, 12.22, 2.75], [-0.18, 9.65, 4.07], [-0.18, 7.07, 5.38], [-0.18, 10.98, 6.69], [-0.18, 8.4, 8.01], [-0.19, 12.31, 9.31], [-0.2, 9.73, 10.62], [-0.21, 7.16, 11.93], [-0.2, 11.12, 13.2], [-0.01, 8.57, 14.68], [0.18, 11.2, 16.19], [0.18, 7.23, 17.4], [0.18, 9.8, 18.73], [0.18, 12.36, 20.04], [0.18, 8.45, 21.35], [0.18, 11.02, 22.66], [0.18, 7.11, 23.97], [0.18, 9.67, 25.28], [0.19, 12.24, 26.6], [-1.03, 3.8, 2.08], [1.52, 4.47, 3.42], [-1.02, 5.13, 4.73], [-1.03, 2.55, 6.04], [1.52, 3.21, 7.34], [-1.02, 3.88, 8.65], [-1.0, 1.32, 9.99], [1.49, 1.96, 11.25], [1.37, 3.3, 13.85], [-1.44, 3.34, 15.46], [1.04, 2.71, 16.77], [-1.53, 2.03, 18.07], [1.03, 1.36, 19.39], [1.03, 3.93, 20.69], [-1.52, 3.26, 22.0], [1.02, 2.59, 23.31], [1.02, 5.16, 24.62], [-1.52, 4.49, 25.93], [1.03, 3.8, 27.27], [-3.58, 7.03, 2.08], [-1.02, 7.71, 3.42], [-3.57, 8.36, 4.72], [-3.57, 5.79, 6.04], [-1.03, 6.45, 7.35], [-3.58, 7.11, 8.65], [-3.58, 4.54, 9.97], [-1.03, 5.09, 11.33], [-3.6, 5.89, 12.59], [-1.08, 6.55, 13.84], [-4.01, 6.59, 15.49], [-1.51, 5.94, 16.74], [-4.07, 5.27, 18.08], [-1.52, 4.6, 19.38], [-1.52, 7.17, 20.69], [-4.06, 6.5, 22.0], [-1.52, 5.83, 23.31], [-1.52, 8.39, 24.62], [-4.07, 7.73, 25.93], [-1.51, 7.04, 27.27], [1.51, 7.03, 2.08], [4.06, 7.71, 3.42], [1.52, 8.36, 4.73], [1.52, 5.79, 6.04], [4.06, 6.45, 7.35], [1.52, 7.12, 8.67], [1.51, 4.54, 9.96], [4.06, 5.22, 11.29], [1.51, 5.91, 12.62], [3.97, 6.82, 13.78], [1.08, 6.62, 15.48], [3.58, 5.96, 16.72], [1.02, 5.27, 18.07], [3.57, 4.6, 19.38], [3.57, 7.17, 20.69], [1.02, 6.5, 22.0], [3.57, 5.83, 23.31], [3.57, 8.39, 24.62], [1.02, 7.73, 25.93], [3.57, 7.04, 27.27], [-1.03, 10.27, 2.08], [1.52, 10.94, 3.42], [-1.02, 11.6, 4.72], [-1.02, 9.02, 6.04], [1.52, 9.69, 7.35], [-1.03, 10.35, 8.66], [-1.03, 7.76, 9.98], [1.51, 8.46, 11.29], [-1.06, 9.14, 12.6], [1.48, 9.76, 13.79], [-1.46, 9.89, 15.46], [1.03, 9.19, 16.73], [-1.52, 8.51, 18.07], [1.02, 7.84, 19.38], [1.03, 10.4, 20.69], [-1.52, 9.73, 22.0], [1.02, 9.06, 23.31], [1.02, 11.63, 24.63], [-1.52, 10.96, 25.93], [1.03, 10.28, 27.27]], "top_of_the_easiest_route_A": [[0.0, 4.42, 0.0], [-0.19, 1.8, 1.52], [0.19, 1.8, 27.83], [-2.54, 7.65, 0.0], [-2.73, 5.04, 1.52], [-2.36, 5.04, 27.83], [2.54, 7.65, 0.0], [2.36, 5.04, 1.52], [2.73, 5.04, 27.83], [0.0, 10.89, 0.0], [-0.19, 8.28, 1.52], [0.19, 8.28, 27.83], [1.46, 3.14, 0.83], [-1.46, 3.14, 28.52], [-1.08, 6.38, 0.83], [-4.0, 6.38, 28.52], [4.0, 6.38, 0.83], [1.08, 6.38, 28.52], [1.46, 9.62, 0.83], [-1.46, 9.62, 28.52], [-0.16, 5.74, 2.74], [-0.14, 3.16, 4.06], [-0.13, 0.58, 5.37], [-0.11, 4.47, 6.67], [-0.1, 1.89, 7.98], [-0.08, 5.79, 9.27], [-0.07, 3.2, 10.6], [-0.07, 0.65, 11.91], [-0.1, 4.59, 13.07], [-0.28, 1.98, 14.72], [0.06, 4.78, 16.21], [0.03, 0.83, 17.58], [0.07, 3.37, 18.77], [0.08, 5.93, 20.05], [0.1, 2.02, 21.38], [0.11, 4.57, 22.68], [0.12, 0.65, 23.99], [0.14, 3.21, 25.29], [0.16, 5.77, 26.61], [-2.71, 8.98, 2.74], [-2.69, 6.4, 4.06], [-2.67, 3.82, 5.36], [-2.65, 7.71, 6.67], [-2.64, 5.13, 7.98], [-2.62, 9.03, 9.28], [-2.63, 6.44, 10.57], [-2.62, 3.87, 11.9], [-2.38, 7.61, 12.94], [-2.39, 5.16, 14.6], [-2.46, 8.06, 16.07], [-2.48, 4.09, 17.43], [-2.47, 6.61, 18.71], [-2.45, 9.17, 20.05], [-2.45, 5.25, 21.36], [-2.43, 7.81, 22.68], [-2.42, 3.89, 23.98], [-2.4, 6.45, 25.29], [-2.38, 9.01, 26.61], [2.38, 8.98, 2.74], [2.4, 6.4, 4.06], [2.42, 3.82, 5.37], [2.43, 7.71, 6.67], [2.45, 5.13, 7.98], [2.46, 9.02, 9.29], [2.47, 6.44, 10.62], [2.52, 3.9, 11.83], [2.48, 7.8, 13.16], [2.7, 5.47, 14.88], [2.62, 8.01, 16.29], [2.6, 4.04, 17.43], [2.61, 6.6, 18.78], [2.62, 9.18, 20.07], [2.64, 5.24, 21.37], [2.65, 7.81, 22.68], [2.67, 3.89, 23.98], [2.69, 6.45, 25.29], [2.71, 9.01, 26.61], [-0.16, 12.22, 2.74], [-0.14, 9.64, 4.06], [-0.12, 7.05, 5.36], [-0.11, 10.95, 6.67], [-0.09, 8.36, 7.98], [-0.09, 12.26, 9.29], [-0.07, 9.68, 10.59], [-0.02, 7.09, 11.89], [-0.07, 11.09, 13.18], [0.06, 8.6, 14.73], [0.0, 11.24, 16.26], [0.07, 7.27, 17.41], [0.08, 9.84, 18.75], [0.08, 12.4, 20.08], [0.09, 8.49, 21.37], [0.11, 11.04, 22.68], [0.12, 7.13, 23.98], [0.14, 9.69, 25.29], [0.16, 12.25, 26.61], [-1.02, 3.79, 2.08], [1.55, 4.46, 3.41], [-0.98, 5.11, 4.71], [-0.97, 2.53, 6.02], [1.59, 3.18, 7.33], [-0.94, 3.84, 8.63], [-0.92, 1.26, 9.96], [1.64, 1.92, 11.24], [-0.89, 2.61, 12.62], [-1.53, 3.37, 15.54], [0.9, 2.69, 16.83], [-1.64, 2.08, 18.15], [0.92, 1.41, 19.42], [0.94, 3.97, 20.71], [-1.6, 3.3, 22.02], [0.96, 2.62, 23.33], [0.98, 5.17, 24.64], [-1.55, 4.5, 25.94], [1.02, 3.81, 27.28], [-3.56, 7.03, 2.08], [-1.0, 7.7, 3.41], [-3.52, 8.35, 4.71], [-3.51, 5.76, 6.02], [-0.95, 6.42, 7.33], [-3.48, 7.08, 8.64], [-3.47, 4.49, 9.94], [-0.91, 5.14, 11.22], [-3.45, 5.82, 12.58], [-0.95, 6.32, 13.79], [-3.46, 8.57, 14.22], [-1.66, 6.01, 16.67], [-4.19, 5.34, 18.08], [-1.63, 4.66, 19.39], [-1.61, 7.21, 20.7], [-4.13, 6.53, 22.02], [-1.58, 5.85, 23.32], [-1.56, 8.41, 24.64], [-4.09, 7.74, 25.94], [-1.53, 7.05, 27.28], [1.52, 7.03, 2.08], [4.09, 7.7, 3.41], [1.56, 8.35, 4.71], [1.58, 5.77, 6.02], [4.14, 6.42, 7.33], [1.61, 7.08, 8.64], [1.63, 4.5, 9.95], [4.17, 5.16, 11.27], [1.64, 5.75, 12.63], [4.18, 6.48, 13.89], [1.08, 6.66, 15.54], [3.51, 6.02, 16.85], [0.9, 5.31, 18.09], [3.47, 4.64, 19.4], [3.47, 7.2, 20.73], [0.95, 6.53, 22.02], [3.51, 5.85, 23.33], [3.52, 8.41, 24.64], [0.99, 7.74, 25.94], [3.56, 7.05, 27.28], [-1.02, 10.26, 2.08], [1.55, 10.93, 3.41], [-0.98, 11.58, 4.72], [-0.97, 9.0, 6.02], [1.59, 9.66, 7.33], [-0.93, 10.32, 8.64], [-0.92, 7.73, 9.94], [1.63, 8.37, 11.27], [-0.92, 9.07, 12.59], [1.55, 9.73, 13.82], [-1.51, 9.97, 15.47], [0.92, 9.26, 16.76], [-1.64, 8.56, 18.04], [0.91, 7.88, 19.4], [0.93, 10.45, 20.71], [-1.59, 9.76, 22.02], [0.96, 9.09, 23.33], [0.98, 11.65, 24.64], [-1.55, 10.98, 25.94], [1.02, 10.29, 27.28]]}, "run_times": ["search for forms and paths on the learned potential PET-MAD (175 atoms): 606 s on 16 vCPUs (AMD EPYC).", "force constants on the learned potential PET-MAD, from which DFT's optimiser starts, 5 runs (175 atoms): 48 to 108 s each on 8 vCPUs (AMD EPYC).", "r²SCAN relaxations of forms, paths and saddles in the DFT code, 7 runs (175 atoms): 17 to 123 s each on one H100.", "search for forms and paths on the learned potential PET-MAD, 7 runs (127 to 175 atoms): 2 to 721 s each on 8 vCPUs (AMD EPYC, Intel Xeon).", "r²SCAN single point, with a search for lower electronic states, in the DFT code, 11 runs (127 to 175 atoms): 50 to 152 s each on one H100.", "PBEsol stresses of the perfect crystal, for its lattice, in the DFT code (2 atoms): 7 s on 16 vCPUs (AMD EPYC).", "PBEsol single point, with a search for lower electronic states, in the DFT code, 4 runs (127 to 175 atoms): 27 to 41 s each on one H100.", "RPBE stresses of the perfect crystal, for its lattice, in the DFT code (2 atoms): 10 s on 16 vCPUs (AMD EPYC).", "RPBE single point, with a search for lower electronic states, in the DFT code, 4 runs (127 to 175 atoms): 28 to 46 s each on one H100.", "r²SCAN single point, with a search for lower electronic states, in the DFT code, 2 runs (128 to 176 atoms): 491 to 1,154 s each on 16 vCPUs (AMD EPYC, Intel Xeon).", "PBEsol single point, with a search for lower electronic states, in the DFT code, 2 runs (128 to 176 atoms): 308 to 2,085 s each on 16 vCPUs (AMD EPYC, AMD EPYC 9755).", "RPBE single point, with a search for lower electronic states, in the DFT code, 2 runs (128 to 176 atoms): 261 to 969 s each on 16 vCPUs (AMD EPYC, Intel Xeon 6975P-C).", "r²SCAN relaxations of forms, paths and saddles in the DFT code, 3 runs (127 atoms): 670 to 1,045 s each on 8 vCPUs (AMD EPYC 9755)."]}